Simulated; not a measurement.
{"material": "Fm-3m NiSi₂(111) on R-3m Bi₂Te₃(0001)", "family": "metals on semiconductors and insulators", "design": {"substrate": "Bi2Te3", "film": "NiSi2", "fit": 1}, "method": "One abrupt interface between two stoichiometric slabs in vacuum, at 0 K, with the film strained to the substrate. Indices are on the axes of each space group's standard setting. Each crystal was relaxed beforehand in r²SCAN+rVV10 in VASP. The learned potential PET-MAD ranked its faces and endings, and with D3 chose the arrangement, and but for magnetic metals and some other magnets set the film's thinning and inner displacements and each slab's far face, which DFT holds as they are. r²SCAN+rVV10 in our DFT code (PAW, 480 eV, dipole correction) relaxed up to 6 Å on each side of the interface, and the same atoms of each slab alone, for up to three pairs of endings. The values are those of the pair with the highest work of separation less the cost of its two cuts, which is the potential's less what the bare slabs gain in DFT. Band edges are those of the unstrained bulk crystals in HSE06, plus any spin–orbit shift, lined up by the atoms' potentials in each slab's middle, and followed to the interface along any field there. The spin–orbit shifts of Bi₂Te₃ are HSE06's own, on that build. They're how far the whole zone's edges move, against the mean potential, when the coupling is turned on.", "check_against_measurements": {"summary": "The barriers were compared with published measurements on 249 pairs, whatever face was measured and with a pair's two barriers related by its measured gap, and were 0.45 eV off for electrons and 0.53 for holes (root mean square), with the largest misses on wide gaps. Their differences between two substrates under one metal beat predicting none, though for electrons only narrowly without the gaps of over 5 eV, but those between two metals on one substrate didn't: they were 0.44 eV off against 0.38, though 70% of those measured at 0.2 eV or more had the right sign. The works were compared with those of 62 pairs, mostly from liquid drops on ceramics or glass and then raised by 28% (the median by which the solid metals' calculated surface energies exceed their liquids' measured surface tensions), and were 0.76 J/m² too high on average, most of all on nitrides, SiC and diamond, and their differences were worse than predicting none (1.04 against 0.54 J/m²). The dipole is unchecked. Where two metals' barriers were calculated to differ by 0.65 eV or more, the measured difference was typically a third of that, so a ranking of metals is the calculation's, and may not hold in real contacts. The 25 electron barriers that were calculated at 0.6 eV or less, with 1.5 eV or more for holes, were 0.5 eV too low on average. About a fifth of the library was added after this comparison: most of its magnets, ordered alloys and semimetals, every crystal of over 24 atoms, and those with Pr, Nd or a noble gas. Eleven electron barriers with those metals, seven of them Cr's, were then 0.77 eV off, or 0.43 without Cr on BN, which was 2.2 eV too low. Three more were stopped unfinished.", "properties": {"electron barrier": {"bar": "missed, with an error in a change of substrate of 0.63 eV, against a bar of 0.40 and 1.31 for predicting no change", "least_change_taken_as_resolved": "0.65 eV"}, "hole barrier": {"bar": "missed, with an error in a change of substrate of 0.80 eV, against a bar of 0.40 and 1.71 for predicting no change", "least_change_taken_as_resolved": "0.8 eV"}}, "failed": {"a barrier's change between two metals on one substrate": "an error of 0.44 eV, against a bar of 0.40 and 0.38 for predicting no change", "work of separation": "an error in a change of 1.04 J/m², against a bar of 0.45 and 0.54 for predicting no change"}}, "known_limit": "Against measurements of liquid metals on crystals with a gap, this method's works of separation did worse than predicting no change. They are those of ideal, clean faces, and can be many times the measured ones, above all on diamond, SiC and nitrides. Our DFT code often warns that a k-mesh, which is shifted off Γ, lacks the crystal's symmetry. For 107 bulk crystals with that warning, the HSE06 gaps were within 0.1 eV of VASP's. Its effect on the slabs is untested.", "warnings": ["Nothing tests how far the two crystals would react in time, or whether this interface could be grown. Other faces, endings or oxygen contents can give very different values."], "caution": "Some of these results are doubtful; see the notes after them.", "substrate": {"formula": "Bi2Te3", "space_group": "R-3m", "lattice_lengths_A": [4.393, 4.393, 31.582], "face": "(0001)", "cells_in_the_ending": 1, "outer_planes_before_relaxing": "Te, Bi at 1.7 Å", "on_the_relaxed_bare_face": "each element's outermost atom lies at a depth of 0.0 Å for Te and 1.7 Å for Bi", "hse06_gap_eV": 0.08, "r2scan_rvv10_gap_without_spin_orbit_coupling_eV": 0.72, "spin_orbit_coupling_included": true, "bare_ionisation_energy_eV": 5.3, "bare_electron_affinity_eV": 5.21}, "film": {"formula": "NiSi2", "space_group": "Fm-3m", "lattice_lengths_A": [5.375, 5.375, 5.375], "face": "(111)", "cells_in_the_ending": 1, "outer_planes_before_relaxing": "Si, Ni at 0.8 Å, Si at 1.6 Å", "on_the_relaxed_bare_face": "each element's outermost atom lies at a depth of 0.0 Å for Si and 0.7 Å for Ni", "note": "The lattice lengths are the unstrained crystal's, and the bare levels the strained film's.", "bare_work_function_eV": 4.66}, "fit": "4 cells of NiSi₂(111) on 3 of Bi₂Te₃(0001), with [1-10] along [10-10], in 50.1 Å² and 93 atoms; the film is strained by +0.1% and +0.1% in the plane and +0.1% along its normal", "values": {"electron_barrier_eV": null, "hole_barrier_eV": null, "work_of_separation_J_per_m2": 0.43, "shortest_distance_across_A": 2.87, "interface_dipole_eV": null}, "standard_errors": {"electron_barrier_eV": null, "hole_barrier_eV": null, "interface_dipole_eV": null}, "definitions": {"electron_barrier_eV": "The substrate's conduction edge less the Fermi level.", "hole_barrier_eV": "The Fermi level less the substrate's valence edge.", "work_of_separation_J_per_m2": "The energy to part the interface into two relaxed slabs, with the film still strained.", "shortest_distance_across_A": "The shortest distance between an atom of the substrate and one of the film.", "interface_dipole_eV": "How far joining raises the film's levels against the substrate's, from where a common vacuum level puts them.", "standard_errors": "Rough allowances for tied endings, a field in a slab, charge in r²SCAN's bands or a semimetal's gap on the k-mesh. They aren't statistical, and leave out the method's own error."}, "search": ["the learned potential PET-MAD, with D3's dispersion, relaxed 32 placings, and has a work of separation of 0.52 J/m² for this one", "Bi₂Te₃ ends, before relaxing and in one cell of its face, in Te, Bi at 1.7 Å", "NiSi₂ ends, before relaxing and in one cell of its face, in Si, Ni at 0.8 Å, Si at 1.6 Å"], "other_endings": [], "bonding": "shortest distance across 2.87 Å (Si–Te, the film's atom first); contacts within 1.17 times their covalent radii and 0.7 Å of both atoms' shortest: Si–Te 4.0 per nm² at 2.87–2.88 Å", "structure": {"cell_A": [[0.0, 7.609, 0.0], [-6.59, -3.805, 0.0], [0.0, 0.0, 56.0]], "symbols": "Te Bi Te Bi Te Te Bi Te Bi Te Te Bi Te Bi Te Te Bi Te Bi Te Te Bi Te Bi Te Te Bi Te Bi Te Te Bi Te Bi Te Te Bi Te Bi Te Te Bi Te Bi Te Si Ni Si Si Ni Si Si Ni Si Si Ni Si Si Ni Si Si Ni Si Si Ni Si Si Ni Si Si Ni Si Si Ni Si Si Ni Si Si Ni Si Si Ni Si Si Ni Si Si Ni Si Si Ni Si", "substrate_atoms": 45, "positions_from_the_learned_potential_A": [[-4.39, 0.0, 7.0], [-2.19, 1.27, 8.71], [-4.39, 2.54, 10.78], [-4.39, 0.0, 12.81], [-2.2, 1.27, 14.53], [-4.39, 2.54, 17.54], [-2.2, 3.8, 19.26], [-2.2, 1.27, 21.3], [-4.39, 2.54, 23.34], [-2.2, 3.8, 25.06], [-2.2, 1.27, 28.07], [-4.39, 2.54, 29.79], [-4.41, -0.02, 31.81], [-2.22, 1.23, 33.86], [-4.35, 2.56, 35.63], [-6.58, -3.8, 7.0], [-4.39, -2.53, 8.71], [-6.59, -1.26, 10.78], [-6.59, -3.8, 12.81], [-4.39, -2.54, 14.53], [-6.59, -1.27, 17.54], [-4.39, -0.0, 19.26], [-4.39, -2.54, 21.3], [-6.59, -1.27, 23.34], [-4.39, -0.0, 25.06], [-4.39, -2.54, 28.07], [-0.0, 2.54, 29.79], [-6.58, 3.79, 31.87], [-4.4, -2.51, 33.89], [-0.09, 2.46, 35.66], [-2.19, 3.81, 7.0], [-6.58, 1.27, 8.71], [-2.19, -1.26, 10.78], [-2.2, 3.8, 12.81], [-0.0, 5.07, 14.53], [-2.2, -1.27, 17.54], [-0.0, -0.0, 19.26], [-0.0, 5.07, 21.3], [-2.2, -1.27, 23.34], [-0.0, -0.0, 25.06], [-6.59, 1.27, 28.07], [-2.2, -1.27, 29.79], [-2.21, 3.83, 31.87], [-0.06, 5.1, 33.85], [-2.21, -1.22, 35.67], [-1.47, 3.33, 49.0], [-2.57, 1.43, 48.24], [-0.37, 1.43, 47.52], [-2.57, 1.43, 45.95], [-0.37, 1.43, 45.16], [-1.47, 3.33, 44.41], [-0.37, 1.42, 42.84], [-1.46, 3.33, 42.1], [-2.56, 1.43, 41.32], [-1.44, 3.33, 39.73], [-2.55, 1.42, 39.05], [-0.37, 1.46, 38.23], [-1.47, -0.47, 49.0], [-2.57, 5.23, 48.24], [-0.37, 5.23, 47.52], [-2.57, 5.23, 45.95], [-0.37, 5.23, 45.16], [-1.47, -0.47, 44.41], [-0.37, 5.23, 42.84], [-1.48, -0.48, 42.09], [-2.58, 5.22, 41.32], [-1.5, -0.51, 39.73], [-2.6, 5.17, 39.05], [-0.38, 5.25, 38.27], [-4.76, 1.43, 49.0], [-5.86, -0.48, 48.24], [-3.66, -0.47, 47.52], [-5.86, -0.47, 45.95], [-3.66, -0.47, 45.16], [-4.76, 1.43, 44.41], [-3.67, -0.47, 42.84], [-4.76, 1.44, 42.09], [-5.86, -0.47, 41.32], [-4.76, 1.46, 39.73], [-5.83, -0.43, 39.05], [-3.64, -0.47, 38.24], [-4.76, -2.38, 49.0], [-5.86, 3.33, 48.24], [-3.66, 3.33, 47.52], [-5.86, 3.33, 45.95], [-3.66, 3.33, 45.16], [-4.76, -2.38, 44.41], [-3.66, 3.33, 42.84], [-4.77, -2.37, 42.1], [-5.87, 3.34, 41.31], [-4.78, -2.36, 39.73], [-5.9, 3.37, 39.04], [-3.69, 3.3, 38.23]], "relaxed_positions_A": [[-4.39, 0.0, 7.0], [-2.19, 1.27, 8.71], [-4.39, 2.54, 10.78], [-4.39, 0.0, 12.81], [-2.2, 1.27, 14.53], [-4.39, 2.54, 17.54], [-2.2, 3.8, 19.26], [-2.2, 1.27, 21.3], [-4.39, 2.54, 23.34], [-2.2, 3.8, 25.06], [-2.2, 1.27, 28.07], [-4.39, 2.54, 29.79], [-4.4, -0.02, 31.82], [-2.2, 1.25, 33.87], [-4.36, 2.54, 35.62], [-6.58, -3.8, 7.0], [-4.39, -2.53, 8.71], [-6.59, -1.26, 10.78], [-6.59, -3.8, 12.81], [-4.39, -2.54, 14.53], [-6.59, -1.27, 17.54], [-4.39, 0.0, 19.26], [-4.39, -2.54, 21.3], [-6.59, -1.27, 23.34], [-4.39, 0.0, 25.06], [-4.39, -2.54, 28.07], [0.0, 2.54, 29.79], [-6.57, 3.78, 31.86], [-4.39, -2.52, 33.87], [-0.06, 2.49, 35.65], [-2.19, 3.81, 7.0], [-6.58, 1.27, 8.71], [-2.19, -1.26, 10.78], [-2.2, 3.8, 12.81], [0.0, 5.07, 14.53], [-2.2, -1.27, 17.54], [0.0, 0.0, 19.26], [0.0, 5.07, 21.3], [-2.2, -1.27, 23.34], [0.0, 0.0, 25.06], [-6.59, 1.27, 28.07], [-2.2, -1.27, 29.79], [-2.21, 3.84, 31.84], [-0.04, 5.1, 33.84], [-2.21, -1.22, 35.65], [-1.47, 3.33, 49.03], [-2.57, 1.43, 48.27], [-0.37, 1.43, 47.56], [-2.57, 1.43, 45.99], [-0.37, 1.43, 45.19], [-1.47, 3.33, 44.44], [-0.37, 1.42, 42.88], [-1.46, 3.33, 42.12], [-2.56, 1.43, 41.33], [-1.45, 3.33, 39.74], [-2.55, 1.43, 39.06], [-0.37, 1.44, 38.3], [-1.47, -0.47, 49.03], [-2.57, 5.23, 48.27], [-0.37, 5.23, 47.56], [-2.57, 5.23, 45.99], [-0.37, 5.23, 45.19], [-1.47, -0.47, 44.44], [-0.37, 5.24, 42.88], [-1.48, -0.48, 42.12], [-2.57, 5.22, 41.33], [-1.49, -0.49, 39.74], [-2.58, 5.2, 39.07], [-0.38, 5.25, 38.31], [-4.77, 1.43, 49.03], [-5.87, -0.48, 48.27], [-3.67, -0.48, 47.56], [-5.86, -0.47, 45.99], [-3.67, -0.47, 45.19], [-4.77, 1.43, 44.44], [-3.67, -0.47, 42.88], [-4.76, 1.44, 42.11], [-5.85, -0.46, 41.33], [-4.76, 1.46, 39.74], [-5.84, -0.45, 39.06], [-3.65, -0.47, 38.28], [-4.77, -2.38, 49.03], [-5.87, 3.33, 48.27], [-3.67, 3.33, 47.56], [-5.86, 3.33, 45.99], [-3.67, 3.33, 45.19], [-4.77, -2.38, 44.44], [-3.66, 3.34, 42.88], [-4.77, -2.37, 42.12], [-5.87, 3.34, 41.33], [-4.77, -2.36, 39.73], [-5.88, 3.35, 39.07], [-3.67, 3.31, 38.3]], "largest_force_eV_per_A": 0.017}, "notes_on_the_results": {"warnings": ["Spin–orbit coupling may close or invert Bi₂Te₃'s gap, so its edges may be out by a few tenths of an eV.", "The Fermi level has reached r²SCAN's own conduction band, whose carriers hold it back, so the barriers are less sure. The edges are read just behind the relaxed atoms.", "The comparison with measurements had no search of the whole zone, and took every spin–orbit shift from r²SCAN, so it doesn't test how the edges of Bi₂Te₃ are found here."], "why_null": "Values of electron_barrier_eV, hole_barrier_eV and interface_dipole_eV that aren't known to be sound are left out."}, "run_times": ["structure search with the learned potential PET-MAD and D3 (93 atoms): 113 s on 16 vCPUs (Intel Xeon).", "r²SCAN+rVV10 potentials and edges of a bulk crystal in our DFT code (5 atoms): 7 s on 16 vCPUs (AMD EPYC).", "HSE06 band edges of a bulk crystal in our DFT code (5 atoms): 10 s on 16 vCPUs (AMD EPYC).", "r²SCAN+rVV10 relaxation of a slab in our DFT code, 3 runs (45 to 93 atoms): 37 to 416 s each on 16 vCPUs (AMD EPYC).", "r²SCAN+rVV10 single point of a slab in our DFT code, 3 runs (45 to 93 atoms): 38 to 394 s each on 16 vCPUs (AMD EPYC, Intel Xeon).", "HSE06 band edges of Bi₂Te₃, at listed points and over the zone, in our DFT code (5 atoms): 14 s on 16 vCPUs (AMD EPYC).", "HSE06 band edges of Bi₂Te₃ over the zone, without and with spin–orbit coupling, each started from r²SCAN, in our DFT code (5 atoms): 174 s on 16 vCPUs (Intel Xeon)."]}